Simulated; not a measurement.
{"material": "P6₃/mmc MoTe₂(0001) on P-3m1 SrZn₂P₂(0001)", "family": "junctions of semiconductors and insulators", "design": {"substrate": "SrZn2P2", "film": "MoTe2", "fit": 1}, "method": "One abrupt interface between two stoichiometric slabs in vacuum, at 0 K, with the film strained to the substrate. Indices are on the axes of each space group's standard setting. Each crystal was relaxed beforehand in r²SCAN+rVV10 in VASP. The learned potential PET-MAD ranked its faces and endings, and with D3 chose the arrangement, and but for magnetic metals and some other magnets set the film's thinning and inner displacements and each slab's far face, which DFT holds as they are. r²SCAN+rVV10 in our DFT code (PAW, 480 eV, dipole correction) relaxed up to 6 Å on each side of the interface, and the same atoms of each slab alone, for up to three pairs of endings. The values are those of the pair with the highest work of separation less the cost of its two cuts, which is the potential's less what the bare slabs gain in DFT. Band edges are those of the unstrained bulk crystals in HSE06, plus any spin–orbit shift from r²SCAN in VASP, lined up by the atoms' potentials in each slab's middle, and followed to the interface along any field there.", "check_against_measurements": {"summary": "The valence offsets were compared with published measurements on 103 pairs, whatever face was measured, and the conduction offsets on 40, many of them derived from measured gaps. They were 0.91 and 0.93 eV off (root mean square). Half of the valence offsets were within 0.38 eV, but 19 missed by over 1 eV, and the worst by 3.9 eV. Sorted afterwards, those with a face that is said to be made neutral by a partly filled plane, or with a warning of a field, did no better than predicting no change, and those with a gap of over 6 eV were about 1.2 eV off. The work and the dipole are unchecked. About a fifth of the library was added after this comparison: most of its magnets, ordered alloys and semimetals, every crystal of over 24 atoms, and those with Pr, Nd or a noble gas.", "properties": {"valence offset": {"bar": "missed, with a mean error in a change of 0.92 eV, against a bar of 0.35 and 1.76 for predicting no change", "least_change_taken_as_resolved": "0.95 eV"}, "conduction offset": {"bar": "missed, with a mean error in a change of 0.70 eV, against a bar of 0.35 and 1.42 for predicting no change", "least_change_taken_as_resolved": "0.95 eV"}}}, "warnings": ["Nothing tests how far the two crystals would react in time, or whether this interface could be grown. Other faces, endings or oxygen contents can give very different values."], "substrate": {"formula": "SrZn2P2", "space_group": "P-3m1", "lattice_lengths_A": [4.068, 4.068, 7.079], "face": "(0001)", "cells_in_the_ending": 1, "outer_planes_before_relaxing": "Zn, P at 0.7 Å, Sr at 2.6 Å", "on_the_relaxed_bare_face": "each element's outermost atom lies at a depth of 0.0 Å for Zn, 0.3 Å for P and 2.4 Å for Sr", "hse06_gap_eV": 1.45, "r2scan_rvv10_gap_without_spin_orbit_coupling_eV": 1.05, "spin_orbit_coupling_included": true, "bare_ionisation_energy_eV": 4.96, "bare_electron_affinity_eV": 3.51}, "film": {"formula": "MoTe2", "space_group": "P6_3/mmc", "lattice_lengths_A": [3.546, 3.546, 14.239], "face": "(0001)", "cells_in_the_ending": 1, "outer_planes_before_relaxing": "Te, Mo at 1.8 Å", "on_the_relaxed_bare_face": "each element's outermost atom lies at a depth of 0.0 Å for Te and 1.8 Å for Mo", "note": "The lattice lengths are the unstrained crystal's, and the bare levels the strained film's.", "hse06_gap_eV": 1.21, "r2scan_rvv10_gap_without_spin_orbit_coupling_eV": 0.9, "spin_orbit_coupling_included": true, "bare_ionisation_energy_eV": 5.11, "bare_electron_affinity_eV": 3.9}, "fit": "4 cells of MoTe₂(0001) on 3 of SrZn₂P₂(0001), with [2-1-10] along [1-100], in 43.0 Å² and 108 atoms; the film is strained by −0.6% and −0.6% in the plane and +0.7% along its normal", "values": {"valence_offset_eV": -0.45, "conduction_offset_eV": -0.69, "work_of_separation_J_per_m2": 0.38, "shortest_distance_across_A": 3.18, "interface_dipole_eV": -0.3, "alignment": "staggered (type II), with the lower conduction edge in MoTe₂ and the higher valence edge in SrZn₂P₂"}, "standard_errors": {}, "definitions": {"valence_offset_eV": "The film's valence edge less the substrate's.", "conduction_offset_eV": "The film's conduction edge less the substrate's.", "work_of_separation_J_per_m2": "The energy to part the interface into two relaxed slabs, with the film still strained.", "shortest_distance_across_A": "The shortest distance between an atom of the substrate and one of the film.", "interface_dipole_eV": "How far joining raises the film's levels against the substrate's, from where a common vacuum level puts them."}, "search": ["the learned potential PET-MAD, with D3's dispersion, relaxed 32 placings, and has a work of separation of 0.53 J/m² for this one", "SrZn₂P₂ ends, before relaxing and in one cell of its face, in Zn, P at 0.7 Å, Sr at 2.6 Å", "MoTe₂ ends, before relaxing and in one cell of its face, in Te, Mo at 1.8 Å"], "other_endings": [], "bonding": "shortest distance across 3.18 Å (Te–Zn, the film's atom first); contacts within 1.17 times their covalent radii and 0.7 Å of both atoms' shortest: none", "structure": {"cell_A": [[0.0, 7.046, 0.0], [-6.102, -3.523, 0.0], [0.0, 0.0, 67.2]], "symbols": "Zn P Sr P Zn Zn P Sr P Zn Zn P Sr P Zn Zn P Sr P Zn Zn P Sr P Zn Zn P Sr P Zn Zn P Sr P Zn Zn P Sr P Zn Zn P Sr P Zn Zn P Sr P Zn Zn P Sr P Zn Zn P Sr P Zn Te Mo Te Te Mo Te Te Mo Te Te Mo Te Te Mo Te Te Mo Te Te Mo Te Te Mo Te Te Mo Te Te Mo Te Te Mo Te Te Mo Te Te Mo Te Te Mo Te Te Mo Te Te Mo Te", "substrate_atoms": 60, "positions_from_the_learned_potential_A": [[-2.04, 1.18, 6.55], [-4.07, 2.35, 6.9], [-4.07, 0.0, 8.96], [-2.03, 1.17, 10.9], [-4.07, 2.35, 11.56], [-2.03, 1.17, 13.4], [-4.07, 2.35, 14.07], [-4.07, 0.0, 16.02], [-2.03, 1.17, 17.97], [-4.07, 2.35, 18.64], [-2.03, 1.17, 20.48], [-4.07, 2.35, 21.15], [-4.07, 0.0, 23.1], [-2.03, 1.17, 25.05], [-4.07, 2.35, 25.72], [-2.03, 1.17, 27.56], [-4.07, 2.35, 28.22], [-4.08, -0.0, 30.18], [-2.03, 1.18, 32.16], [-4.06, 2.35, 32.6], [-4.07, -2.35, 6.55], [-0.0, 2.35, 6.9], [-0.0, 0.0, 8.96], [-4.07, -2.35, 10.9], [-0.0, 2.35, 11.56], [-4.07, -2.35, 13.4], [-0.0, 2.35, 14.07], [0.0, 0.0, 16.02], [-4.07, -2.35, 17.97], [-0.0, 2.35, 18.64], [-4.07, -2.35, 20.48], [-0.0, 2.35, 21.15], [0.0, 0.0, 23.1], [-4.07, -2.35, 25.05], [-0.0, 2.35, 25.72], [-4.07, -2.35, 27.56], [-6.1, -1.18, 28.22], [-0.0, 7.04, 30.18], [-4.06, 4.7, 32.17], [-6.1, -1.19, 32.67], [-0.0, 4.7, 6.55], [-2.04, -1.17, 6.9], [-2.04, 3.52, 8.96], [-0.0, 4.7, 10.9], [-2.03, 5.87, 11.56], [-0.0, 4.7, 13.4], [-2.03, 5.87, 14.07], [-2.03, 3.52, 16.02], [-0.0, 4.7, 17.97], [-2.03, 5.87, 18.64], [-0.0, 4.7, 20.48], [-2.03, 5.87, 21.15], [-2.03, 3.52, 23.1], [-0.0, 4.7, 25.05], [-2.03, 5.87, 25.72], [-0.0, 4.7, 27.56], [-2.03, 5.87, 28.22], [-2.03, 3.52, 30.17], [-0.01, 4.69, 32.17], [-2.04, -1.16, 32.63], [-1.77, 5.04, 60.65], [-2.78, -0.24, 58.86], [-1.77, 5.04, 57.05], [-2.78, -0.25, 53.58], [-1.77, 5.04, 51.77], [-2.78, -0.25, 49.97], [-1.77, 5.04, 46.41], [-2.78, -0.25, 44.6], [-1.77, 5.04, 42.8], [-2.78, -0.26, 39.3], [-1.78, 5.02, 37.51], [-2.78, -0.28, 35.68], [-1.77, 1.52, 60.65], [-2.78, 3.28, 58.86], [-1.77, 1.52, 57.05], [-2.78, 3.28, 53.58], [-1.77, 1.52, 51.77], [-2.78, 3.28, 49.97], [-1.77, 1.51, 46.41], [-2.78, 3.28, 44.6], [-1.77, 1.52, 42.8], [-2.78, 3.27, 39.3], [-1.77, 1.5, 37.49], [-2.79, 3.26, 35.69], [-4.82, 3.28, 60.65], [-5.83, -2.0, 58.86], [-4.82, 3.28, 57.05], [-5.84, -2.01, 53.58], [-4.82, 3.28, 51.77], [-5.84, -2.01, 49.97], [-4.82, 3.28, 46.41], [-5.83, -2.01, 44.6], [-4.82, 3.28, 42.8], [-5.84, -2.01, 39.3], [-4.82, 3.29, 37.5], [-5.85, -1.99, 35.68], [-4.82, -0.24, 60.65], [-5.83, 1.52, 58.86], [-4.82, -0.24, 57.05], [-5.84, 1.52, 53.58], [-4.82, -0.25, 51.77], [-5.84, 1.52, 49.97], [-4.82, -0.25, 46.41], [-5.83, 1.52, 44.6], [-4.82, -0.24, 42.8], [-5.83, 1.51, 39.29], [-4.81, -0.26, 37.5], [-5.82, 1.52, 35.73]], "relaxed_positions_A": [[-2.04, 1.18, 6.55], [-4.07, 2.35, 6.9], [-4.07, 0.0, 8.96], [-2.03, 1.17, 10.9], [-4.07, 2.35, 11.56], [-2.03, 1.17, 13.4], [-4.07, 2.35, 14.07], [-4.07, 0.0, 16.02], [-2.03, 1.17, 17.97], [-4.07, 2.35, 18.64], [-2.03, 1.17, 20.48], [-4.07, 2.35, 21.15], [-4.07, 0.0, 23.1], [-2.03, 1.17, 25.05], [-4.07, 2.35, 25.72], [-2.03, 1.17, 27.56], [-4.07, 2.35, 28.23], [-4.07, -0.01, 30.16], [-2.04, 1.18, 32.19], [-4.07, 2.35, 32.59], [-4.07, -2.35, 6.55], [-0.0, 2.35, 6.9], [-0.0, 0.0, 8.96], [-4.07, -2.35, 10.9], [0.0, 2.35, 11.56], [-4.07, -2.35, 13.4], [0.0, 2.35, 14.07], [0.0, 0.0, 16.02], [-4.07, -2.35, 17.97], [0.0, 2.35, 18.64], [-4.07, -2.35, 20.48], [0.0, 2.35, 21.15], [0.0, 0.0, 23.1], [-4.07, -2.35, 25.05], [0.0, 2.35, 25.72], [-4.07, -2.35, 27.56], [-6.1, -1.18, 28.23], [-0.0, 7.05, 30.16], [-4.07, 4.69, 32.2], [-6.1, -1.19, 32.65], [-0.0, 4.7, 6.55], [-2.04, -1.17, 6.9], [-2.04, 3.52, 8.96], [-0.0, 4.7, 10.9], [-2.03, 5.87, 11.56], [0.0, 4.7, 13.4], [-2.03, 5.87, 14.07], [-2.03, 3.52, 16.02], [0.0, 4.7, 17.97], [-2.03, 5.87, 18.64], [0.0, 4.7, 20.48], [-2.03, 5.87, 21.15], [-2.03, 3.52, 23.1], [0.0, 4.7, 25.05], [-2.03, 5.87, 25.72], [0.0, 4.7, 27.56], [-2.03, 5.87, 28.23], [-2.03, 3.52, 30.15], [-0.01, 4.69, 32.2], [-2.04, -1.17, 32.6], [-1.77, 5.03, 60.69], [-2.78, -0.25, 58.89], [-1.77, 5.03, 57.09], [-2.78, -0.25, 53.61], [-1.77, 5.03, 51.81], [-2.78, -0.25, 50.01], [-1.77, 5.03, 46.44], [-2.78, -0.25, 44.64], [-1.77, 5.03, 42.84], [-2.78, -0.25, 39.34], [-1.76, 5.03, 37.54], [-2.77, -0.26, 35.73], [-1.77, 1.51, 60.69], [-2.78, 3.28, 58.89], [-1.77, 1.51, 57.09], [-2.78, 3.27, 53.61], [-1.77, 1.51, 51.81], [-2.78, 3.27, 50.01], [-1.77, 1.51, 46.44], [-2.78, 3.27, 44.64], [-1.77, 1.51, 42.84], [-2.78, 3.28, 39.34], [-1.77, 1.51, 37.53], [-2.78, 3.27, 35.72], [-4.82, 3.27, 60.69], [-5.84, -2.01, 58.89], [-4.82, 3.27, 57.09], [-5.84, -2.01, 53.61], [-4.82, 3.27, 51.81], [-5.84, -2.01, 50.01], [-4.82, 3.27, 46.44], [-5.83, -2.01, 44.64], [-4.82, 3.27, 42.84], [-5.84, -1.99, 39.33], [-4.8, 3.3, 37.53], [-5.85, -1.98, 35.72], [-4.82, -0.25, 60.69], [-5.84, 1.51, 58.89], [-4.82, -0.25, 57.09], [-5.84, 1.51, 53.61], [-4.82, -0.25, 51.81], [-5.84, 1.51, 50.01], [-4.82, -0.25, 46.44], [-5.83, 1.51, 44.64], [-4.82, -0.25, 42.84], [-5.82, 1.53, 39.33], [-4.81, -0.24, 37.53], [-5.82, 1.54, 35.76]], "largest_force_eV_per_A": 0.068}, "run_times": ["structure search with the learned potential PET-MAD and D3 (108 atoms): 119 s on 16 vCPUs (AMD EPYC).", "r²SCAN+rVV10 potentials and edges of a bulk crystal in our DFT code, 2 runs (5 to 6 atoms): 4 to 5 s each on 16 vCPUs (AMD EPYC).", "HSE06 band edges of a bulk crystal in our DFT code, 2 runs (5 to 6 atoms): 10 to 31 s each on 16 vCPUs (Intel Xeon).", "r²SCAN+rVV10 relaxation of a slab in our DFT code, 3 runs (48 to 108 atoms): 56 to 383 s each on 16 vCPUs (Intel Xeon).", "r²SCAN+rVV10 single point of a slab in our DFT code, 3 runs (48 to 108 atoms): 52 to 545 s each on 16 vCPUs (Intel Xeon)."]}